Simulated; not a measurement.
{"subject": "Diffusion of Re along the coincidence interface of Mo(110) with β-Si3N4(0001)", "series": ["Solutes and the host's own atoms diffusing along the coincidence interface of Mo(110) with β-Si3N4(0001), in which the moving element changes", "Diffusion of Re along interfaces of Mo (bcc), in which the liner or cap changes"], "method": "Plane-wave PAW r²SCAN, at a cutoff of 510 eV, with no spin–orbit coupling, zero-point energy, tunnelling or entropy. The periodic cell has 202 sites and one defect, 7.7 Å from its images. Its size is fixed, as are the atoms at its second interface, 13.0 Å away through the Mo and 12.1 Å on the other side. The perfect crystal's cell has 128 sites, and meshes that are about as dense. A learned potential proposed the defect's forms and the hops between them, some of several atoms at once, from 4.5 Å into the Mo, where heights are negative, to 1.0 Å beyond the interface. The guest wasn't tried on the sites of the Si3N4 or inside that, where it may lie lower. An optimiser of ours then relaxed on r²SCAN's forces the forms that might be lowest, and the forms and saddles of the lowest routes, aiming at 0.03 eV/Å, on 3 k-points and with a Gaussian smearing of 0.25 eV. Those runs had no spin. It passed by those of the host's hops that the potential, corrected by the case's DFT results, put about 0.3 eV or more under their route's top. For some lesser hop it found only a path that stays under the route's top, and no saddle. Hops in which atoms pass from site to site in a ring round the cell were left out. Each relaxed hop was traced from end to end, in steps that move no atom by more than about 1 Å, so a short one may have no points but its ends and its top. No frequencies were calculated. Each energy is a single point on 24 k-points, with a search for lower electronic states, extrapolated from a smearing of 0.15 eV. There the program solves a few k-points and interpolates to the rest, and the search's trials take a coarser mesh. The other methods are such single points on r²SCAN's deciding structures, on 24 k-points, scaled to their own volume of Mo: PBEsol (480 eV, lengths × 0.9932) and RPBE (480 eV, lengths × 1.008). Lengths, charges and moments are r²SCAN's. A route is a chain of hops that carries Re on without end, at least partly along the named direction, and its migration barrier is its highest point over that defect's lowest form. A guest and its vacancy or extra atom travel together, within about half the cell's width, so routes on which they part are left out. Each activation energy counts from the lowest state in its own cell, so where the interface binds the mover it can have a higher one than the crystal and still carry more. An activation energy adds the cost of forming that defect from the lowest state of Re in the same cell, with the host's atoms taken from or given to the perfect crystal.", "known_errors": "In random cases without a gap, a second search, twice as hard and on another potential, changed the easiest direction's value by 0.03 eV on average (2% of the mean value), and by over 0.1 eV in 4 of 32, and the other direction's by 0.02 eV on average (1% of the mean value), and by over 0.1 eV in 3 of 32. In tests, mostly of metals' grain boundaries, a new search in a cell of about twice the area changed the easiest direction's value by 0.15 eV on average (8% of the mean value), and by over 0.1 eV in 7 of 12, and the other direction's by 0.13 eV on average (6% of the mean value), and by over 0.1 eV in 3 of 11. One ordered boundary or interface at 0 K isn't a real one, which is more disordered and has many routes.", "lab_check": "This sort missed its lab check, of activation energies along wires' interfaces. Differences between liners or caps were off by 0.39 eV, or 128% of their measured size. Real liners and caps are often amorphous, and ours are crystals.", "clean_interface": {"method": "r²SCAN", "surface_cells_of_wire_and_partner": [15, 2], "angle_between_their_shortest_lattice_vectors_deg": 19.5, "wire_strain_percent": 0, "partner_principal_strains_percent": [3.6, 1.5], "wire_thickness_A": 13.0, "partner_thickness_A": 12.1, "wire_atoms_in_a_full_layer": 15, "wire_atoms_added_at_the_interface": 0, "wires_outer_layers": [{"atoms": 15, "spacing_from_the_partners_first_layer_A": 1.93}], "pairs_across_the_interface": {"Mo-N": {"shortest_A": 2.11, "within_2.7_A": {"pairs_per_nm2": 15.2, "mean_A": 2.3}}, "Mo-Si": {"shortest_A": 2.39, "within_3.18_A": {"pairs_per_nm2": 18.0, "mean_A": 2.68}}}, "work_of_parting_one_layer_within_the_wire_J_m2": 5.85, "found_by": "learned potentials' searches over translations and the number of the wire's atoms, with the lowest forms relaxed in r²SCAN. The orientation and termination were chosen, and the interface was kept sharp."}, "in_the_perfect_crystal": [{"defect": "Re on a site", "searched": {"PET-MAD": {"starts": 5, "forms": 1}, "r²SCAN": {"forms": 1}}, "forms": [{"form": "A", "Re": {"neighbours_A": {"Mo": [2.72, 2.72, 2.72, 2.72, 2.72, 2.73, 2.73, 2.73, 3.14, 3.14, 3.14, 3.14, 3.14, 3.14]}, "next_atom_beyond_those_A": 4.45, "Voronoi_volume_A3": 15.6, "from_the_nearest_Mo_site_A": 0.0, "Bader_charge_e": -0.83}, "over_the_lowest_form_eV": {"r²SCAN": 0.0}}], "lowest_form_over_the_lowest_state_of_Re_here_eV": {"r²SCAN": 0.0, "PBEsol": 0.0, "RPBE": 0.0}}, {"defect": "Re in place of Mo, with one Mo vacancy", "searched": {"PET-MAD": {"starts": 25, "forms": 7, "paths": 17}, "r²SCAN": {"forms": 2, "paths": 1}}, "forms": [{"form": "A", "Re": {"neighbours_A": {"Mo": [2.69, 2.69, 2.69, 2.69, 2.75, 2.75, 2.75, 2.75, 3.14, 3.14, 3.14, 3.14, 3.18]}, "next_atom_beyond_those_A": 4.4, "Voronoi_volume_A3": 15.8, "from_the_nearest_Mo_site_A": 0.04, "Bader_charge_e": -0.88}, "emptiest_Mo_site_before_it_was_emptied": {"neighbours_A": {"Mo": [2.73, 2.73, 2.73, 2.73, 2.73, 2.73, 2.73, 2.73, 3.15, 3.15, 3.15, 3.15, 3.15, 3.15]}, "next_atom_beyond_those_A": 4.46, "Voronoi_volume_A3": 15.6}, "nearest_atom_to_that_site_now_A": 2.7, "Re_to_that_A": 3.11, "over_the_lowest_form_eV": {"r²SCAN": 0.0}}, {"form": "B", "Re": {"neighbours_A": {"Mo": [2.69, 2.7, 2.7, 2.7, 2.72, 2.72, 2.72, 3.13, 3.13, 3.13, 3.14, 3.14, 3.14]}, "next_atom_beyond_those_A": 4.44, "Voronoi_volume_A3": 16.9, "from_the_nearest_Mo_site_A": 0.01, "Bader_charge_e": -0.75}, "emptiest_Mo_site_before_it_was_emptied": {"neighbours_A": {"Mo": [2.73, 2.73, 2.73, 2.73, 2.73, 2.73, 2.73, 2.73, 3.15, 3.15, 3.15, 3.15, 3.15, 3.15]}, "next_atom_beyond_those_A": 4.46, "Voronoi_volume_A3": 15.6}, "nearest_atom_to_that_site_now_A": 2.7, "Re_to_that_A": 2.74, "over_the_lowest_form_eV": {"r²SCAN": 0.05}}], "lowest_form_over_the_lowest_state_of_Re_here_eV": {"r²SCAN": 2.89, "PBEsol": 2.83, "RPBE": 2.61}, "main_hops": [{"hop": 1, "between_forms": ["B", "B"], "atoms_that_move_A": [["Re", 2.75]], "Re_at_the_top": {"neighbours_A": {"Mo": [2.65, 2.65, 2.65, 2.65, 2.65, 2.65]}, "next_atom_beyond_those_A": 3.36, "Voronoi_volume_A3": 19.0, "Bader_charge_e": -0.56}, "top_over_its_two_ends_eV": {"r²SCAN": [1.63, 1.63]}, "top_over_the_lowest_form_eV": {"r²SCAN": 1.68}}], "lowest_route_in_any_direction": {"hops_in_a_repeat": 5, "repeat_A": 2.74, "highest_hop": 1, "migration_barrier_eV": {"r²SCAN": 1.68, "PBEsol": 1.49, "RPBE": 1.44}}}, {"defect": "Re as an interstitial, or on a site beside an interstitial Mo atom", "not_calculated": "The learned potential put this defect's forms, and any routes that it found, over 1 eV above another's."}], "at_the_interface": [{"defect": "Re on a site", "searched": {"PET-MAD": {"starts": 46, "forms": 30}, "r²SCAN": {"forms": 2}}, "forms": [{"form": "A", "Re": {"height_A": -1.2, "neighbours_A": {"Si": [2.43], "Mo": [2.52, 2.63, 2.64, 2.69, 2.71, 2.77, 2.98, 3.01, 3.09]}, "next_atom_beyond_those_A": 3.14, "Voronoi_volume_A3": 15.1, "from_the_nearest_Mo_site_A": 0.06, "Bader_charge_e": -0.83}, "over_the_lowest_form_eV": {"r²SCAN": 0.0}}], "lowest_form_over_the_lowest_state_of_Re_here_eV": {"r²SCAN": 0.0, "PBEsol": 0.0, "RPBE": 0.0}}, {"defect": "Re in place of Mo, with one Mo vacancy", "searched": {"PET-MAD": {"starts": 330, "forms": 337, "paths": 471}, "r²SCAN": {"forms": 26, "paths": 15, "further_tops_looked_at": 11}}, "forms": [{"form": "A", "Re": {"height_A": -1.18, "neighbours_A": {"Si": [2.46], "Mo": [2.5, 2.63, 2.65, 2.65, 2.7, 2.73, 2.99, 3.0, 3.05], "N": [3.14]}, "next_atom_beyond_those_A": 3.46, "Voronoi_volume_A3": 15.3, "from_the_nearest_Mo_site_A": 0.04, "Bader_charge_e": -0.75}, "emptiest_Mo_site_before_it_was_emptied": {"height_A": -0.87, "neighbours_A": {"N": [2.23, 2.56], "Si": [2.61, 2.66], "Mo": [2.72, 2.78, 2.8, 2.81, 2.84, 2.94]}, "next_atom_beyond_those_A": 3.13, "Voronoi_volume_A3": 14.8}, "nearest_atom_to_that_site_now_A": 2.1, "Re_to_that_A": 3.17, "over_the_lowest_form_eV": {"r²SCAN": 0.0}}, {"form": "B", "Re": {"height_A": -0.96, "neighbours_A": {"N": [2.37], "Mo": [2.59, 2.7, 2.73, 2.76, 2.76, 3.03, 3.1], "Si": [2.65]}, "next_atom_beyond_those_A": 3.11, "Voronoi_volume_A3": 17.3, "from_the_nearest_Mo_site_A": 0.1, "Bader_charge_e": -0.29}, "emptiest_Mo_site_before_it_was_emptied": {"height_A": -0.93, "neighbours_A": {"Mo": [2.62, 2.67, 2.67, 2.76, 2.79, 2.79], "N": [2.64]}, "next_atom_beyond_those_A": 3.09, "Voronoi_volume_A3": 16.9}, "nearest_atom_to_that_site_now_A": 2.57, "Re_to_that_A": 2.89, "over_the_lowest_form_eV": {"r²SCAN": 1.08}}, {"form": "C", "Re": {"height_A": -1.06, "neighbours_A": {"N": [2.19], "Si": [2.46], "Mo": [2.58, 2.59, 2.67, 2.68, 2.8]}, "next_atom_beyond_those_A": 3.06, "Voronoi_volume_A3": 15.5, "from_the_nearest_Mo_site_A": 0.06, "Bader_charge_e": -0.32}, "emptiest_Mo_site_before_it_was_emptied": {"height_A": -0.91, "neighbours_A": {"N": [2.32], "Mo": [2.66, 2.7, 2.71, 2.71, 2.72, 2.83, 3.06], "Si": [2.79]}, "next_atom_beyond_those_A": 3.14, "Voronoi_volume_A3": 15.6}, "nearest_atom_to_that_site_now_A": 2.48, "Re_to_that_A": 2.61, "over_the_lowest_form_eV": {"r²SCAN": 1.5}}, {"form": "D", "Re": {"height_A": -0.89, "neighbours_A": {"N": [2.46], "Mo": [2.55, 2.58, 2.64, 2.71, 2.94, 2.97], "Si": [2.78]}, "next_atom_beyond_those_A": 3.16, "Voronoi_volume_A3": 17.9, "from_the_nearest_Mo_site_A": 0.33, "Bader_charge_e": -0.31}, "emptiest_Mo_site_before_it_was_emptied": {"height_A": -0.94, "neighbours_A": {"N": [2.41], "Mo": [2.69, 2.7, 2.72, 2.79, 2.79, 2.8], "Si": [2.7]}, "next_atom_beyond_those_A": 3.09, "Voronoi_volume_A3": 15.9}, "nearest_atom_to_that_site_now_A": 2.56, "Re_to_that_A": 3.09, "over_the_lowest_form_eV": {"r²SCAN": 1.73}}, {"form": "E", "Re": {"height_A": -1.1, "neighbours_A": {"N": [2.32], "Si": [2.49], "Mo": [2.61, 2.61, 2.62, 2.65, 2.71, 2.81]}, "next_atom_beyond_those_A": 3.06, "Voronoi_volume_A3": 15.2, "from_the_nearest_Mo_site_A": 0.08, "Bader_charge_e": -0.52}, "emptiest_Mo_site_before_it_was_emptied": {"height_A": -3.22, "neighbours_A": {"Mo": [2.62, 2.65, 2.68, 2.71, 2.71, 2.72, 2.75, 2.8, 3.1, 3.11, 3.13, 3.15, 3.23, 3.25]}, "next_atom_beyond_those_A": 4.3, "Voronoi_volume_A3": 15.3}, "nearest_atom_to_that_site_now_A": 2.48, "Re_to_that_A": 3.08, "over_the_lowest_form_eV": {"r²SCAN": 2.21}}], "lowest_form_over_the_lowest_state_of_Re_here_eV": {"r²SCAN": 0.96, "PBEsol": 1.11, "RPBE": 0.84}, "main_hops": [{"hop": 1, "between_forms": ["D", "B"], "atoms_that_move_A": [["Re", 3.19]], "Re_at_the_top": {"height_A": -1.17, "neighbours_A": {"Mo": [2.42, 2.58, 2.62, 2.73, 2.82]}, "next_atom_beyond_those_A": 3.12, "Voronoi_volume_A3": 20.7, "Bader_charge_e": -0.38}, "top_over_its_two_ends_eV": {"r²SCAN": [1.36, 2.01]}, "top_over_the_lowest_form_eV": {"r²SCAN": 3.09}}, {"hop": 2, "between_forms": ["E", "C"], "atoms_that_move_A": [["Mo", 2.74]], "Mo_at_the_top": {"height_A": -1.75, "neighbours_A": {"Mo": [2.61, 2.63, 2.68, 2.71, 2.82, 3.02, 3.05], "Re": [2.67], "N": [3.05]}, "next_atom_beyond_those_A": 3.62, "Voronoi_volume_A3": 18.9, "Bader_charge_e": 0.15}, "top_over_its_two_ends_eV": {"r²SCAN": [0.94, 1.64]}, "top_over_the_lowest_form_eV": {"r²SCAN": 3.15}}], "lowest_route_along_[-111]": {"hops_in_a_repeat": 28, "repeat_A": {"[-111]": 13.64, "[1-12]": 7.72}, "highest_hop": 2, "migration_barrier_eV": {"r²SCAN": 3.15, "PBEsol": 2.98, "RPBE": 2.84}}, "lowest_route_along_[1-12]": {"hops_in_a_repeat": 28, "repeat_A": {"[-111]": 13.64, "[1-12]": 7.72}, "highest_hop": 2, "migration_barrier_eV": {"r²SCAN": 3.15, "PBEsol": 2.98, "RPBE": 2.84}}}, {"defect": "Re as an interstitial, or on a site beside an interstitial Mo atom", "searched": {"PET-MAD": {"starts": 315, "forms": 124, "paths": 825}, "r²SCAN": {"forms": 22, "paths": 13, "further_tops_looked_at": 19}}, "forms": [{"form": "A", "Re": {"height_A": -1.21, "neighbours_A": {"Si": [2.39], "Mo": [2.55, 2.63, 2.67, 2.73, 2.79, 2.81, 2.88, 2.94, 2.99, 3.06], "N": [2.99]}, "next_atom_beyond_those_A": 3.26, "Voronoi_volume_A3": 15.0, "from_the_nearest_Mo_site_A": 0.26, "Bader_charge_e": -0.74}, "Mo_atom_farthest_off_a_site": {"height_A": 0.84, "neighbours_A": {"N": [2.23, 2.25, 2.34], "Mo": [2.44, 2.49], "Si": [2.71, 2.75]}, "next_atom_beyond_those_A": 2.83, "Voronoi_volume_A3": 14.2, "from_the_nearest_Mo_site_A": 2.32}, "Re_to_that_A": 2.88, "host_atoms_well_off_their_sites": 1, "over_the_lowest_form_eV": {"r²SCAN": 0.0}}, {"form": "B", "Re": {"height_A": 0.72, "neighbours_A": {"N": [2.2, 2.25, 2.28], "Mo": [2.42, 2.55, 2.65], "Si": [2.68]}, "next_atom_beyond_those_A": 2.81, "Voronoi_volume_A3": 13.9, "from_the_nearest_Mo_site_A": 2.27, "Bader_charge_e": 0.41}, "over_the_lowest_form_eV": {"r²SCAN": 2.14}}, {"form": "C", "Re": {"height_A": 0.64, "neighbours_A": {"N": [2.09, 2.38], "Mo": [2.37, 2.42, 2.69], "Si": [2.4, 2.54, 2.63]}, "next_atom_beyond_those_A": 3.11, "Voronoi_volume_A3": 15.1, "from_the_nearest_Mo_site_A": 2.13, "Bader_charge_e": -0.25}, "over_the_lowest_form_eV": {"r²SCAN": 3.35}}, {"form": "D", "Re": {"height_A": 0.04, "neighbours_A": {"N": [1.89]}, "next_atom_beyond_those_A": 2.29, "Voronoi_volume_A3": 14.2, "from_the_nearest_Mo_site_A": 1.57, "Bader_charge_e": -0.08}, "over_the_lowest_form_eV": {"r²SCAN": 3.54}}, {"form": "E", "Re": {"height_A": 0.45, "neighbours_A": {"N": [2.07, 2.35, 2.55], "Mo": [2.22], "Si": [2.38, 2.64]}, "next_atom_beyond_those_A": 2.78, "Voronoi_volume_A3": 13.3, "from_the_nearest_Mo_site_A": 1.45, "Bader_charge_e": 0.11}, "over_the_lowest_form_eV": {"r²SCAN": 3.55}}], "lowest_form_over_the_lowest_state_of_Re_here_eV": {"r²SCAN": 0.96, "PBEsol": 1.02, "RPBE": 1.08}, "main_hops": [{"hop": 1, "between_forms": ["E", "C"], "atoms_that_move_A": [["Re", 2.63]], "Re_at_the_top": {"height_A": 0.38, "neighbours_A": {"N": [2.22, 2.47, 2.61, 2.84], "Mo": [2.27, 2.49, 2.62], "Si": [2.36, 2.44]}, "next_atom_beyond_those_A": 3.29, "Voronoi_volume_A3": 13.5, "Bader_charge_e": -0.1}, "top_over_its_two_ends_eV": {"r²SCAN": [1.03, 1.23]}, "top_over_the_lowest_form_eV": {"r²SCAN": 4.58}}, {"hop": 2, "between_forms": ["B", "D"], "atoms_that_move_A": [["Re", 2.5]], "Re_at_the_top": {"height_A": 0.41, "neighbours_A": {"N": [2.0, 2.62], "Mo": [2.3, 2.42, 2.73], "Si": [2.41, 2.55, 2.69]}, "next_atom_beyond_those_A": 3.09, "Voronoi_volume_A3": 15.1, "Bader_charge_e": -0.15}, "top_over_its_two_ends_eV": {"r²SCAN": [2.84, 1.44]}, "top_over_the_lowest_form_eV": {"r²SCAN": 4.98}}], "lowest_route_along_[-111]": {"hops_in_a_repeat": 11, "repeat_A": {"[-111]": 13.64, "[1-12]": 7.72}, "highest_hop": 2, "migration_barrier_eV": {"r²SCAN": 4.98, "PBEsol": 4.93, "RPBE": 4.54}}, "lowest_route_along_[1-12]": {"hops_in_a_repeat": 7, "repeat_A": {"[-111]": 0.0, "[1-12]": 7.72}, "highest_hop": 1, "migration_barrier_eV": {"r²SCAN": 4.58, "PBEsol": 4.54, "RPBE": 4.21}}}], "result": {"in the perfect crystal": {"carried_in_r²SCAN_by": "Re in place of Mo, with one Mo vacancy", "activation_energy_eV": {"r²SCAN": 4.57, "PBEsol": 4.31, "RPBE": 4.05}}, "along [-111]": {"carried_in_r²SCAN_by": "Re in place of Mo, with one Mo vacancy", "activation_energy_eV": {"r²SCAN": 4.11, "PBEsol": 4.09, "RPBE": 3.68}}, "along [1-12]": {"carried_in_r²SCAN_by": "Re in place of Mo, with one Mo vacancy", "activation_energy_eV": {"r²SCAN": 4.11, "PBEsol": 4.09, "RPBE": 3.68}}, "segregation_energy_eV_negative_if_bound": {"r²SCAN": -0.45, "PBEsol": -0.45, "RPBE": -0.43}, "easiest_top_over_the_lowest_state_in_the_perfect_crystal_eV": {"r²SCAN": 3.66, "PBEsol": 3.65, "RPBE": 3.25}, "easiest_direction_less_the_perfect_crystal_eV": {"r²SCAN": -0.47, "PBEsol": -0.22, "RPBE": -0.37}, "agreement": "The methods agree on the sign. In r²SCAN, PBEsol and RPBE the activation energy is lower along the interface. They span 0.25 eV, or 53% of the largest.", "with_the_segregation_energy_counted": {"about": "That difference plus the segregation energy is the change in the activation energy of the flux of Re, while it's dilute and in equilibrium with the perfect crystal. A strongly bound one soon fills its sites, and then gains less.", "easiest_direction_less_the_perfect_crystal_eV": {"r²SCAN": -0.91, "PBEsol": -0.67, "RPBE": -0.8}, "agreement": "The methods agree on the sign. In r²SCAN, PBEsol and RPBE that flux has a lower activation energy along the interface. They span 0.24 eV, or 26% of the largest."}, "log10_rates": {"about": "The common logarithm of (kT/h) exp(−E/kT), per second, with that activation energy as E. The prefactor is assumed, and entropies and correlation are left out, so it may be off by a few powers of ten.", "at_100_C": {"easiest direction": {"r²SCAN": -42.6, "PBEsol": -42.3, "RPBE": -36.8, "spread": 5.8}, "perfect crystal": {"r²SCAN": -48.8, "PBEsol": -45.3, "RPBE": -41.8, "spread": 7.0}}, "at_400_C": {"easiest direction": {"r²SCAN": -17.6, "PBEsol": -17.5, "RPBE": -14.4, "spread": 3.2}, "perfect crystal": {"r²SCAN": -21.1, "PBEsol": -19.1, "RPBE": -17.2, "spread": 3.9}}}}, "structures": {"of": "Re in place of Mo, with one Mo vacancy, at the interface, relaxed in r²SCAN", "cell_A": [[0.0, 7.7175, 0.0], [-13.6428, 0.0, 0.0], [-1.589, -1.1952, 25.0863]], "interface_at_z_A": 12.54, "symbols": "Si Si Si N N N N Si Si Si N N N N Si Si Si N N N N Si Si Si N N N N Mo Mo Mo Mo Mo Mo Mo Mo Mo Mo Mo Mo Mo Mo Mo Si Si Si N N N N Si Si Si N N N N Si Si Si N N N N Si Si Si N N N N Si Si Si N N N N Si Si Si N N N N Si Si Si N N N N Si Si Si N N N N Si Si Si N N N N Si Si Si N N N N Si Si Si N N N N Si Si Si N N N N Mo Mo Mo Mo Mo Mo Mo Mo Mo Mo Mo Mo Mo Mo Mo Mo Mo Mo Mo Mo Mo Mo Mo Mo Mo Mo Mo Mo Mo Mo Mo Mo Mo Mo Mo Mo Mo Mo Mo Mo Mo Mo Mo Mo Mo Mo Mo Mo Mo Mo Mo Mo Mo Mo Mo Mo Mo Mo Mo Mo Mo Mo Mo Mo Mo Mo Mo Mo Mo Mo Mo Mo Mo Re", "lowest_form_A": [[9.63, -4.1, 22.18], [-1.19, -5.26, 22.12], [12.06, -2.25, 22.22], [11.38, -3.87, 22.22], [2.11, -6.22, 22.03], [4.59, -2.75, 22.1], [0.18, -2.31, 22.12], [2.8, -7.81, 22.19], [5.65, -1.38, 22.23], [5.24, -6.07, 22.21], [4.56, -7.69, 22.33], [8.88, -2.52, 22.06], [11.42, -6.69, 22.07], [7.01, -6.26, 22.09], [4.11, -3.5, 23.59], [1.15, -2.23, 23.54], [1.59, -5.35, 23.43], [2.31, -3.69, 23.6], [11.53, -1.48, 23.74], [9.19, -5.05, 23.57], [-0.11, -5.2, 23.43], [10.86, -7.47, 23.51], [8.02, -6.38, 23.5], [8.47, -1.66, 23.51], [9.13, -7.75, 23.43], [4.64, -5.18, 23.58], [2.15, -8.51, 23.64], [6.74, -1.38, 23.62], [0.75, -1.39, 0.42], [13.55, -6.65, 0.54], [12.49, -4.07, 0.39], [3.42, -1.67, 0.67], [2.6, -6.6, 0.42], [1.51, -4.14, 0.4], [6.21, -1.46, 0.73], [5.22, -6.84, 0.3], [4.5, -4.03, 0.4], [8.9, -1.39, 0.49], [7.96, -6.63, 0.38], [7.21, -4.07, 0.36], [11.67, -1.36, 0.4], [10.69, -6.55, 0.6], [9.84, -3.82, 0.47], [9.61, -4.08, 13.41], [-0.64, -4.43, 13.58], [11.98, -2.06, 13.46], [11.36, -3.78, 13.39], [2.08, -6.29, 13.35], [4.49, -2.73, 13.51], [-0.03, -2.75, 13.76], [2.72, -8.01, 13.56], [5.6, -1.36, 13.58], [5.1, -6.11, 13.58], [4.45, -7.74, 13.66], [8.9, -2.47, 13.46], [11.3, -6.99, 13.16], [6.84, -6.37, 13.45], [4.01, -3.63, 14.9], [1.17, -2.49, 14.99], [1.6, -5.48, 14.86], [2.26, -3.85, 14.84], [11.52, -1.36, 14.97], [9.07, -4.9, 14.88], [-0.14, -5.28, 14.99], [10.82, -7.49, 14.78], [7.96, -6.27, 14.8], [8.36, -1.6, 14.86], [9.04, -7.68, 14.7], [4.72, -5.22, 15.01], [2.18, -1.05, 15.02], [6.61, -1.43, 14.99], [9.6, -4.04, 16.32], [12.41, -5.28, 16.34], [12.07, -2.24, 16.38], [11.37, -3.86, 16.29], [2.06, -6.31, 16.34], [4.52, -2.8, 16.37], [0.19, -2.41, 16.43], [2.78, -7.91, 16.42], [5.59, -1.41, 16.41], [5.26, -6.09, 16.41], [4.54, -7.71, 16.4], [8.85, -2.44, 16.32], [11.33, -6.67, 16.27], [7.03, -6.25, 16.32], [4.01, -3.65, 17.82], [1.2, -2.41, 17.85], [1.53, -5.45, 17.76], [2.25, -3.83, 17.79], [11.58, -1.39, 17.82], [9.1, -4.87, 17.77], [-0.24, -5.32, 17.78], [10.83, -7.51, 17.74], [8.03, -6.28, 17.76], [8.36, -1.6, 17.77], [9.07, -7.7, 17.73], [4.78, -5.24, 17.84], [2.27, -1.01, 17.86], [6.59, -1.43, 17.84], [9.61, -4.05, 19.24], [12.41, -5.28, 19.22], [12.08, -2.24, 19.28], [11.37, -3.85, 19.24], [2.04, -6.27, 19.21], [4.54, -2.8, 19.25], [0.21, -2.37, 19.28], [2.8, -7.87, 19.29], [5.6, -1.4, 19.29], [5.28, -6.08, 19.29], [4.56, -7.69, 19.32], [8.84, -2.46, 19.22], [11.35, -6.69, 19.2], [7.05, -6.25, 19.22], [4.04, -3.63, 20.7], [1.21, -2.36, 20.7], [1.54, -5.4, 20.62], [2.26, -3.78, 20.71], [11.57, -1.41, 20.73], [9.12, -4.9, 20.68], [-0.23, -5.27, 20.64], [10.84, -7.53, 20.65], [8.04, -6.29, 20.66], [8.36, -1.62, 20.66], [9.08, -7.72, 20.67], [4.78, -5.23, 20.73], [2.28, -8.68, 20.74], [6.6, -1.41, 20.73], [13.47, -2.74, 2.61], [12.57, -0.18, 2.68], [11.67, -5.27, 2.66], [2.56, -2.81, 2.69], [1.66, -0.2, 2.65], [0.74, -5.33, 2.7], [5.33, -2.8, 2.75], [4.39, -0.17, 2.69], [3.49, -5.36, 2.58], [8.05, -2.76, 2.73], [7.14, -7.83, 2.72], [6.23, -5.32, 2.6], [10.76, -2.71, 2.68], [9.84, -0.16, 2.69], [8.94, -5.28, 2.68], [12.58, -4.02, 4.91], [11.67, -1.46, 4.92], [10.77, -6.6, 4.92], [1.65, -4.05, 4.9], [0.75, -1.46, 4.9], [-0.16, -6.6, 4.9], [4.39, -4.06, 4.89], [3.47, -1.47, 4.9], [2.57, -6.62, 4.9], [7.14, -4.04, 4.92], [6.21, -1.46, 4.93], [5.29, -6.61, 4.89], [9.87, -4.03, 4.92], [8.94, -1.46, 4.92], [8.04, -6.6, 4.89], [11.66, -5.32, 7.16], [10.76, -2.73, 7.16], [9.86, -7.89, 7.16], [0.74, -5.32, 7.13], [-0.17, -2.76, 7.16], [12.56, -7.89, 7.17], [3.48, -5.33, 7.11], [2.56, -2.76, 7.13], [1.65, -7.9, 7.13], [6.22, -5.31, 7.12], [5.29, -2.75, 7.12], [4.4, -7.89, 7.12], [8.97, -5.31, 7.15], [8.05, -2.74, 7.15], [7.13, -7.9, 7.15], [10.76, -6.63, 9.43], [9.86, -4.0, 9.43], [8.94, -1.47, 9.46], [-0.19, -6.56, 9.39], [12.56, -4.01, 9.4], [11.64, -1.46, 9.48], [2.57, -6.58, 9.32], [1.68, -4.06, 9.38], [0.75, -1.46, 9.35], [5.32, -6.6, 9.33], [4.4, -4.03, 9.35], [3.48, -1.49, 9.36], [8.01, -6.66, 9.31], [7.12, -4.03, 9.3], [6.24, -1.48, 9.37], [9.81, -7.72, 11.75], [8.0, -2.73, 11.65], [12.54, -7.93, 11.64], [11.6, -5.44, 11.71], [1.62, -7.85, 11.45], [0.74, -5.38, 11.58], [0.07, -2.73, 11.53], [4.45, -7.87, 11.4], [3.45, -5.36, 11.59], [2.62, -2.69, 11.6], [7.17, -7.75, 11.65], [6.26, -5.3, 11.5], [5.36, -2.85, 11.56], [8.9, -5.26, 11.36]], "top_of_the_easiest_route_A": [[9.63, -4.1, 22.18], [-1.19, -5.26, 22.12], [12.06, -2.25, 22.22], [11.38, -3.87, 22.22], [2.11, -6.22, 22.03], [4.59, -2.75, 22.1], [0.18, -2.31, 22.12], [2.8, -7.81, 22.19], [5.65, -1.38, 22.23], [5.24, -6.07, 22.21], [4.56, -7.69, 22.33], [8.88, -2.52, 22.06], [11.42, -6.69, 22.07], [7.01, -6.26, 22.09], [4.11, -3.5, 23.59], [1.15, -2.23, 23.54], [1.59, -5.35, 23.43], [2.31, -3.69, 23.6], [11.53, -1.48, 23.74], [9.19, -5.05, 23.57], [-0.11, -5.2, 23.43], [10.86, -7.47, 23.51], [8.02, -6.38, 23.5], [8.47, -1.66, 23.51], [9.13, -7.75, 23.43], [4.64, -5.18, 23.58], [2.15, -8.51, 23.64], [6.74, -1.38, 23.62], [0.75, -1.39, 0.42], [13.55, -6.65, 0.54], [12.49, -4.07, 0.39], [3.42, -1.67, 0.67], [2.6, -6.6, 0.42], [1.51, -4.14, 0.4], [6.21, -1.46, 0.73], [5.22, -6.84, 0.3], [4.5, -4.03, 0.4], [8.9, -1.39, 0.49], [7.96, -6.63, 0.38], [7.21, -4.07, 0.36], [11.67, -1.36, 0.4], [10.69, -6.55, 0.6], [9.84, -3.82, 0.47], [9.54, -4.18, 13.47], [-0.65, -4.37, 13.57], [12.29, -1.63, 13.47], [11.29, -4.03, 13.34], [2.12, -6.31, 13.34], [4.44, -2.74, 13.5], [-0.02, -2.71, 13.79], [2.8, -8.01, 13.56], [5.61, -1.44, 13.54], [5.17, -6.09, 13.56], [4.55, -7.74, 13.61], [8.96, -2.5, 13.45], [11.32, -7.02, 13.17], [6.9, -6.15, 13.44], [4.01, -3.65, 14.9], [1.21, -2.49, 15.0], [1.6, -5.5, 14.85], [2.27, -3.87, 14.85], [11.61, -1.28, 15.0], [9.06, -4.91, 14.96], [-0.14, -5.26, 14.97], [10.81, -7.45, 14.82], [7.95, -6.25, 14.81], [8.4, -1.59, 14.84], [9.05, -7.67, 14.68], [4.71, -5.24, 15.0], [2.22, -1.06, 15.01], [6.64, -1.45, 14.94], [9.62, -4.02, 16.35], [12.42, -5.25, 16.33], [12.1, -2.22, 16.38], [11.38, -3.82, 16.28], [2.05, -6.32, 16.33], [4.54, -2.82, 16.36], [0.22, -2.4, 16.44], [2.79, -7.91, 16.42], [5.61, -1.42, 16.38], [5.26, -6.1, 16.4], [4.55, -7.72, 16.38], [8.88, -2.41, 16.32], [11.32, -6.62, 16.29], [7.02, -6.27, 16.32], [4.03, -3.65, 17.81], [1.22, -2.41, 17.86], [1.54, -5.45, 17.76], [2.26, -3.84, 17.79], [11.6, -1.37, 17.82], [9.1, -4.86, 17.79], [-0.24, -5.3, 17.78], [10.84, -7.5, 17.75], [8.03, -6.27, 17.76], [8.37, -1.59, 17.77], [9.08, -7.69, 17.73], [4.78, -5.24, 17.84], [2.29, -1.01, 17.86], [6.6, -1.43, 17.82], [9.61, -4.04, 19.25], [12.42, -5.27, 19.22], [12.08, -2.23, 19.28], [11.37, -3.84, 19.24], [2.04, -6.27, 19.21], [4.55, -2.81, 19.25], [0.22, -2.37, 19.28], [2.81, -7.86, 19.29], [5.61, -1.4, 19.28], [5.29, -6.08, 19.28], [4.57, -7.69, 19.31], [8.85, -2.44, 19.22], [11.36, -6.68, 19.2], [7.05, -6.25, 19.22], [4.04, -3.63, 20.7], [1.22, -2.36, 20.71], [1.54, -5.39, 20.62], [2.26, -3.78, 20.71], [11.57, -1.41, 20.73], [9.12, -4.9, 20.69], [-0.22, -5.27, 20.64], [10.84, -7.52, 20.65], [8.04, -6.29, 20.66], [8.36, -1.61, 20.67], [9.08, -7.71, 20.67], [4.78, -5.23, 20.72], [2.29, -8.68, 20.74], [6.61, -1.4, 20.72], [13.47, -2.75, 2.61], [12.56, -0.18, 2.68], [11.66, -5.28, 2.66], [2.56, -2.81, 2.68], [1.66, -0.21, 2.65], [0.73, -5.33, 2.7], [5.33, -2.8, 2.75], [4.39, -0.18, 2.69], [3.49, -5.37, 2.58], [8.04, -2.75, 2.73], [7.14, -7.83, 2.73], [6.23, -5.32, 2.6], [10.75, -2.71, 2.68], [9.83, -0.17, 2.68], [8.93, -5.29, 2.68], [12.57, -4.03, 4.92], [11.65, -1.46, 4.92], [10.75, -6.61, 4.92], [1.64, -4.07, 4.9], [0.74, -1.48, 4.89], [-0.18, -6.61, 4.89], [4.39, -4.07, 4.89], [3.46, -1.48, 4.9], [2.56, -6.63, 4.9], [7.12, -4.05, 4.92], [6.21, -1.46, 4.94], [5.28, -6.62, 4.89], [9.85, -4.04, 4.92], [8.92, -1.47, 4.93], [8.03, -6.61, 4.91], [11.64, -5.33, 7.16], [10.76, -2.75, 7.16], [9.83, -7.88, 7.17], [0.73, -5.34, 7.14], [-0.17, -2.77, 7.16], [12.56, -7.9, 7.14], [3.46, -5.34, 7.1], [2.55, -2.77, 7.13], [1.64, -7.91, 7.13], [6.22, -5.33, 7.13], [5.28, -2.77, 7.12], [4.38, -7.91, 7.11], [8.93, -5.33, 7.14], [8.04, -2.76, 7.13], [7.14, -7.88, 7.2], [10.68, -6.67, 9.39], [9.83, -4.07, 9.39], [8.92, -1.54, 9.41], [-0.23, -6.58, 9.38], [12.55, -4.04, 9.4], [11.63, -1.47, 9.42], [2.56, -6.61, 9.32], [1.67, -4.08, 9.39], [0.75, -1.47, 9.35], [5.27, -6.61, 9.3], [4.37, -4.07, 9.32], [3.47, -1.52, 9.36], [7.1, -4.1, 9.3], [6.19, -1.56, 9.29], [9.95, -7.9, 11.82], [8.84, -5.33, 11.38], [7.97, -2.73, 11.61], [12.6, -7.9, 11.55], [11.5, -5.47, 11.74], [10.78, -2.72, 11.63], [1.64, -7.87, 11.46], [0.75, -5.37, 11.58], [0.05, -2.75, 11.5], [4.52, -7.88, 11.37], [3.45, -5.39, 11.57], [2.69, -2.69, 11.62], [7.47, -7.56, 10.8], [5.35, -2.89, 11.56], [6.24, -5.29, 11.47]]}, "run_times": ["search for forms and paths on the learned potential PET-MAD, 22 runs (127 to 203 atoms): 2 to 3,402 s each on 8 vCPUs (AMD EPYC, Intel Xeon).", "search for forms and paths on the learned potential PET-MAD, 2 runs (201 to 203 atoms): 6,831 to 13,838 s each on 16 vCPUs (AMD EPYC, Intel Xeon).", "force constants on the learned potential PET-MAD, from which DFT's optimiser starts, 19 runs (201 to 203 atoms): 47 to 462 s each on 8 vCPUs (AMD EPYC, Intel Xeon).", "r²SCAN relaxations of forms, paths and saddles in the DFT code, 25 runs (201 to 203 atoms): 22 to 345 s each on one H100.", "r²SCAN single point, with a search for lower electronic states, in the DFT code, 19 runs (127 to 203 atoms): 37 to 66 s each on one H100.", "PBEsol stresses of the perfect crystal, for its lattice, in the DFT code (1 atoms): 5 s on 16 vCPUs (AMD EPYC).", "PBEsol single point, with a search for lower electronic states, in the DFT code, 11 runs (127 to 203 atoms): 25 to 57 s each on one H100.", "RPBE stresses of the perfect crystal, for its lattice, in the DFT code (1 atoms): 4 s on 16 vCPUs (AMD EPYC).", "RPBE single point, with a search for lower electronic states, in the DFT code, 11 runs (127 to 203 atoms): 21 to 36 s each on one H100.", "r²SCAN single point, with a search for lower electronic states, in the DFT code (202 atoms): 45 s on one H200.", "PBEsol single point, with a search for lower electronic states, in the DFT code (202 atoms): 24 s on one H200.", "RPBE single point, with a search for lower electronic states, in the DFT code (202 atoms): 27 s on one H200.", "r²SCAN relaxations of forms, paths and saddles in the DFT code, 4 runs (127 to 128 atoms): 371 to 1,207 s each on 8 vCPUs (AMD EPYC 9755).", "r²SCAN single point, with a search for lower electronic states, in the DFT code (128 atoms): 387 s on 16 vCPUs (AMD EPYC).", "PBEsol single point, with a search for lower electronic states, in the DFT code (128 atoms): 217 s on 16 vCPUs (AMD EPYC).", "RPBE single point, with a search for lower electronic states, in the DFT code (128 atoms): 160 s on 16 vCPUs (AMD EPYC)."]}